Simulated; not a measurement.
{"property": "how strain changes a point defect's energies", "host": "monoclinic ZrO2", "formula": "ZrO2", "defect": "Mg on a site of Zr paired with an interstitial H", "symbol": "Mg_Zr–H_i", "method": "Plane-wave PAW DFT, in a supercell of 144 sites with one k-point away from Γ, Gaussian smearing of 0.01 eV and no symmetry, at 0 K and without vibrations, dispersion or spin–orbit coupling. Each charge starts from its own lowest site, structure and spin, which a search of many sites, rebonded shapes and random moves had found in r²SCAN and HSE06, without strain and with an older build. HSE06 relaxed the atoms to 0.005 eV/Å without strain, and to 0.01 at each strain of the series. DD-r²SCAN and r²SCAN each moved the atoms again, without strain. Each method has its own lattice and elastic constants, and its cutoff's middle is 510 eV in HSE06, 570 eV in DD-r²SCAN and 570 eV in r²SCAN. DD-r²SCAN is a dielectric-dependent global hybrid on r²SCAN, whose 20.6% of exact exchange is the inverse of r²SCAN's optical permittivity. Each relaxed cell was searched for lower electronic states. A strained one starts from the unstrained structure and magnetic order, so another form may come lower under strain. Dipoles come from the stress less the perfect supercell's, averaged over the defect's own symmetry. Charged formation energies have Kumagai and Oba's correction, with r²SCAN's static permittivity and its slope in the strain. Their dipoles take the band edge's own slope, in place of the program's estimated offset.", "known_error": "Against measurements, and as a share of their mean size, HSE06 missed the volumes of 12 dopants in Si, Ge, GaAs and diamond by 20% on average, the pressure shifts of 16 levels in Si, Ge, GaAs and InP by 19%, and the traceless dipoles of 6 defects in Si and diamond by 26%, with every clear sign right. Most of those levels' shifts are largely the band's own. No other host was checked, and so no oxide or nitride.", "definitions": "Strain and stress are positive in tension. The conventional cell's a lies along x and its b in the plane of x and y, and tensors are listed as xx, yy, zz, yz, xz and xy. The elastic dipole is minus the formation energy's slope in the strain, with the atoms' chemical potentials fixed. The relaxation volume is that energy's slope in the pressure, where 1 Å³ is 6.24 meV/GPa. It's the crystal's change of volume at a fixed number of sites. An atom's listed neighbours are only its nearest, and may leave out bonds that are over about a tenth longer. A charged defect's values depend on where its electrons go, and have the Fermi level tied to the valence band's top unless they name the conduction band. Where a strain splits either edge, dipoles and slopes take its mean, while the series takes the highest valence state and the lowest conduction one. Under biaxial strain the crystal is a film on the named plane with a free face, and under uniaxial stress a bar along the named direction with free sides, both by linear elasticity. The values hold only for the printed form and its copies under the host's symmetry. Any form on an unlike site or along an unlike bond wasn't strained, though it can lie close in energy and have slopes of the other sign.", "notes": ["At the charge -3: In the search this pair lay above its separated parts at every Fermi level, so it isn't bound, and would last only while they can't move.", "By the search it can also take the charge +1, at which it wasn't strained.", "At a biaxial strain of -2% in HSE06, the charge -3 may have changed its form, as an atom moved 0.33 Å."], "host_crystal": {"space_group": "P2_1/c", "a_b_c_Å": {"HSE06": [5.15, 5.197, 5.323], "DD-r²SCAN": [5.135, 5.199, 5.305], "r²SCAN": [5.153, 5.225, 5.33]}, "β_in_HSE06_degrees": 99.6, "volume_per_atom_Å3": {"HSE06": 11.71, "DD-r²SCAN": 11.65, "r²SCAN": 11.8}, "bulk_modulus_GPa": {"HSE06": 203, "DD-r²SCAN": 185, "r²SCAN": 176}, "elastic_constants_in_HSE06_GPa": {"C11": 344, "C12": 177, "C13": 107, "C15": 45, "C22": 393, "C23": 170, "C25": -6, "C33": 293, "C35": 1, "C44": 87, "C46": -10, "C55": 92, "C66": 130}, "band_gap_eV": {"HSE06": 5.3, "DD-r²SCAN": 6.02, "r²SCAN": 4.15}, "gap_under_pressure_meV_per_GPa": {"HSE06": -3.6, "DD-r²SCAN": 1.9, "r²SCAN": 0.8}, "dipole_to_add_per_unit_charge_for_the_conduction_band_in_HSE06_eV": [0.1, 3.7, -3.5, 0.0, -2.1, 0.0]}, "states": [{"charge": -1, "net_spin_μB": 0, "structure_in_HSE06": {"point_group_within_0.1_Å": "1", "in_words": "One Mg has 6 O at 2.08 to 2.25 Å and 1 H at 2.11 Å, and lies 0.26 Å from a site of Zr, which in the perfect crystal has 7 neighbours at a mean 2.15 Å. One H lies between the sites, with 1 O at 0.98 Å.", "nearest_atoms_Å": ["Mg -0.91 0.33 0.41", "H 0.92 -0.31 -0.43", "O 0.48 -1.18 -0.50", "O 0.98 1.20 0.47", "O -1.96 1.78 1.47", "O -2.43 -0.93 1.23", "O -0.05 -0.48 2.18", "O -1.51 1.67 -1.20"]}, "Bader_charges_and_volumes_in_HSE06": "Mg +1.77 e and 4.8 Å³; H +0.61 e and 1.6 Å³; the perfect host's O -1.36 e and 12.7 Å³; the perfect host's Zr +2.73 e and 9.8 Å³", "elastic_dipole_eV": {"HSE06": [4.1, -2.2, -1.8, 0.3, -0.7, -1.7], "DD-r²SCAN": [4.4, -3.1, -0.4, 0.3, -1.0, -1.7], "r²SCAN": [4.2, -3.2, -0.4, 0.2, -0.8, -1.6]}, "relaxation_volume_Å3": {"HSE06": 0.5, "DD-r²SCAN": 1.7, "r²SCAN": 1.6}, "relaxation_volume_with_the_Fermi_level_at_the_conduction_band_Å3": {"HSE06": 1.0, "DD-r²SCAN": 1.4, "r²SCAN": 1.5}, "slopes_of_the_formation_energy": {"meV_per_%_of_biaxial_strain": {"(0 0 1)": {"HSE06": -38, "DD-r²SCAN": -20, "r²SCAN": -17}}, "meV_per_%_of_strain_under_uniaxial_stress": {"[1 0 0]": {"HSE06": -55, "DD-r²SCAN": -63, "r²SCAN": -60}}}}, {"charge": -3, "net_spin_μB": 0, "structure_in_HSE06": {"point_group_within_0.1_Å": "1", "in_words": "One Mg has 6 O at 2.02 to 2.33 Å, and lies on a site of Zr, which in the perfect crystal has 7 neighbours at a mean 2.15 Å. One H lies between the sites, with 2 Zr at 1.99 to 2.12 Å, 4 O at 2.13 to 2.31 Å and 1 Zr at 2.28 Å. The host's other largest moves are O by 0.39 Å.", "nearest_atoms_Å": ["Mg -0.30 0.04 1.52", "H 0.29 -0.06 -1.50", "O -1.96 1.16 1.24", "Zr 0.19 -2.00 -1.07", "O -1.42 -1.47 2.39", "Zr 0.68 -0.01 -3.58", "O 1.41 1.57 -2.33", "O 2.03 -1.13 -2.12", "O -1.24 -0.92 -0.18", "O 0.47 1.48 3.00", "O 1.37 -1.09 0.55", "Zr 2.35 0.40 -0.65", "O 0.91 1.62 0.32", "O -0.48 -1.60 -3.04"]}, "Bader_charges_and_volumes_in_HSE06": "Mg +1.77 e and 4.9 Å³; H -0.50 e and 5.7 Å³", "elastic_dipole_eV": {"HSE06": [14.8, 1.0, -1.6, 1.9, -2.7, -0.5], "DD-r²SCAN": [17.2, -0.5, 3.1, 2.4, -3.0, -0.1], "r²SCAN": [16.4, -0.6, 2.8, 2.2, -2.7, -0.1]}, "relaxation_volume_Å3": {"HSE06": 4.6, "DD-r²SCAN": 8.7, "r²SCAN": 8.5}, "relaxation_volume_with_the_Fermi_level_at_the_conduction_band_Å3": {"HSE06": 6.3, "DD-r²SCAN": 7.8, "r²SCAN": 8.2}, "slopes_of_the_formation_energy": {"meV_per_%_of_biaxial_strain": {"(0 0 1)": {"HSE06": -184, "DD-r²SCAN": -146, "r²SCAN": -139}}, "meV_per_%_of_strain_under_uniaxial_stress": {"[1 0 0]": {"HSE06": -160, "DD-r²SCAN": -190, "r²SCAN": -180}}}}], "levels": [{"transition": "(-1/-3)", "above_the_valence_band_eV": {"HSE06": 4.61, "DD-r²SCAN": 5.01, "r²SCAN": 3.79}, "growth_of_its_distance_from_the_valence_band_meV_per_GPa": {"HSE06": 13, "DD-r²SCAN": 22, "r²SCAN": 22}, "growth_of_its_distance_from_the_conduction_band_meV_per_GPa": {"HSE06": -16, "DD-r²SCAN": -20, "r²SCAN": -21}}], "agreement_of_the_methods": "Each of the defect's volumes and slopes has 3 methods. Of the 10 that aren't close to zero, they agree on every sign, and their range is a median 27% of the largest size. They agree on the order of the charges' volumes.", "series_in_HSE06": {"hydrostatic_pressure": {"volume_change_%": [-1.5, 0.0, 1.5], "pressure_GPa": [2.91, 0.0, -3.05], "band_gap_eV": [5.294, 5.296, 5.311], "charge_-1": {"change_in_formation_energy_meV": [16, 0, -8], "mean_distance_from_Mg_to_its_6_nearest_O_Å": [2.133, 2.142, 2.152], "mean_distance_from_H_to_its_1_nearest_O_Å": [0.988, 0.982, 0.977]}, "charge_-3": {"change_in_formation_energy_meV": [125, 0, -70], "mean_distance_from_Mg_to_its_5_nearest_O_Å": [2.129, 2.139, 2.15], "mean_distance_from_H_to_its_2_nearest_Zr_Å": [2.018, 2.051, 2.09]}, "(-1/-3)_above_the_valence_band_eV": [4.662, 4.577]}, "biaxial_strain_on_(0 0 1)": {"strain_%": [-2.0, -1.0, 0.0, 1.0, 2.0], "stress_GPa": [-8.19, -4.09, 0.0, 3.97, 7.74], "volume_change_per_unit_strain": 1.05, "band_gap_eV": [5.553, 5.396, 5.296, 5.226, 5.17], "rise_of_the_valence_top_beyond_its_mean_slope_meV": [-42, -12, 0, -10, -36], "charge_-1": {"change_in_formation_energy_meV": [95, 44, 0, -38, -75], "mean_distance_from_Mg_to_its_6_nearest_O_Å": [2.103, 2.123, 2.142, 2.161, 2.179], "mean_distance_from_H_to_its_1_nearest_O_Å": [0.971, 0.979, 0.982, 0.983, 0.983]}, "charge_-3": {"change_in_formation_energy_meV": [364, 191, 0, -174, -332], "mean_distance_from_Mg_to_its_5_nearest_O_Å": [2.112, 2.126, 2.139, 2.153, 2.167], "mean_distance_from_H_to_its_2_nearest_Zr_Å": [2.249, 2.16, 2.051, 2.02, 2.008]}}, "uniaxial_stress_along_[1 0 0]": {"strain_%": [-1.0, 0.0, 1.0], "stress_GPa": [-2.3, 0.0, 2.43], "volume_change_per_unit_strain": 0.47, "band_gap_eV": [5.296, 5.296, 5.285], "charge_-1": {"change_in_formation_energy_meV": [56, 0, -56], "mean_distance_from_Mg_to_its_6_nearest_O_Å": [2.138, 2.142, 2.147], "mean_distance_from_H_to_its_1_nearest_O_Å": [0.982, 0.982, 0.982]}, "charge_-3": {"change_in_formation_energy_meV": [166, 0, -155], "mean_distance_from_Mg_to_its_5_nearest_O_Å": [2.134, 2.139, 2.145], "mean_distance_from_H_to_its_2_nearest_Zr_Å": [2.048, 2.051, 2.046]}}}, "run_times": ["HSE06 relaxation and search for lower states of the perfect supercell, in the DFT code (144 atoms): 37 s on one H200.", "HSE06 relaxation and search for lower states, in the DFT code, 2 runs (145 atoms): 33 to 44 s each on one H100.", "HSE06 relaxations and searches for lower states under strain of the perfect supercell, in the DFT code, 2 runs (144 atoms): 54 to 107 s each on one H100.", "HSE06 relaxations and searches for lower states under strain of the perfect supercell, in the DFT code (144 atoms): 51 s on one H200.", "HSE06 relaxations and searches for lower states under strain, in the DFT code, 2 runs (145 atoms): 219 to 229 s each on one H100.", "DD-r²SCAN relaxation and search for lower states of the perfect supercell, in the DFT code (144 atoms): 49 s on one H200.", "DD-r²SCAN relaxation and search for lower states, in the DFT code, 2 runs (145 atoms): 46 to 61 s each on one H100.", "r²SCAN relaxation and search for lower states of the perfect supercell, in the DFT code (144 atoms): 147 s on 8 vCPUs (AMD EPYC).", "r²SCAN relaxation and search for lower states, in the DFT code, 2 runs (145 atoms): 267 to 284 s each on 8 vCPUs (Intel Xeon)."]}